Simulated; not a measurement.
{"formula": "Sr4PdTi3O12", "space_group": "P-1", "property": "Bader charges", "method": {"name": "r²SCAN, with Bader's analysis of the density", "program": "our DFT code", "known_error": "In our tests on over 100 crystals, our DFT code's and VASP's mean charges of an element differed by 0.01 e in the median, and by about 0.3 e at most, in perchlorates, where our DFT code's match a calculation with all the electrons."}, "notes": ["Sites are numbered by element in the order of the structure's list, and are given only where an element's atoms differ by 0.05 e or more.", "A Bader charge is not an oxidation state: in a salt it's usually smaller, and in an alloy it also counts how the atoms share the space.", "Our own script averages the atoms' charges, and gives any maximum of the density on a bond between two like atoms of a non-metal or metalloid to those atoms.", "The remaining notes are on the crystal's structure and ground state.", "In our tests on compounds of Rh, Ir, Pd, Pt or Au with oxygen or a halogen, the gap in r²SCAN was typically 30 to 50% narrower than HSE06's, which may itself be too wide."], "values": {"mean_charges_e": {"Sr": 1.63, "Pd": 1.55, "Ti": 2.32, "O": -1.25}, "charges_of_unlike_sites_e": {"O1": -1.19, "O2": -1.18, "O3": -1.32, "O4": -1.32, "O5": -1.18, "O6": -1.33}, "mean_basin_volumes_Å3": {"Sr": 15.4, "Pd": 10.3, "Ti": 6.7, "O": 12.2}}, "structure": {"cell": {"a": 5.515, "b": 5.515, "c": 7.85, "alpha": 90, "beta": 90.06, "gamma": 90}, "sites": [["Sr", "2i", 0.0004, 0.4999, 0.7481], ["Sr", "2i", 0.4995, 0.9997, 0.2519], ["Pd", "1a", 0, 0, 0], ["Ti", "1b", 0, 0, 0.5], ["Ti", "1e", 0.5, 0.5, 0], ["Ti", "1h", 0.5, 0.5, 0.5], ["O", "2i", -0.0001, 0.9955, 0.2528], ["O", "2i", 0.2205, 0.2853, 0.002], ["O", "2i", 0.2339, 0.7337, 0.5018], ["O", "2i", 0.2663, 0.2339, 0.4982], ["O", "2i", 0.2853, 0.7795, 0.9979], ["O", "2i", 0.5, 0.4963, 0.7497]], "relaxed_in": "r²SCAN", "starting_structure": "a guess, made by putting other elements into another crystal's structure, and relaxing or resizing it with learned potentials"}, "ground_state": {"method": "r²SCAN", "program": "our DFT code", "energy_above_hull_meV_per_atom": 0, "magnetic_order": "none"}, "notes_on_the_results": {"notes": ["The remaining notes are on the crystal's structure and ground state.", "The crystal's structure is within 0.1 Å of space group P4/m."]}, "run_times": {"this_property": ["Our DFT code, r²SCAN single point with Bader charges (20 atoms, 150 k-points): 19 s on 16 vCPUs (AMD EPYC)."]}}